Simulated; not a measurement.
{"subject": "Diffusion of Cl in place of Al, with one Al vacancy, along the (211) twin boundary of CuAl2 (θ phase)", "series": ["Vacancies, alone or with a guest, diffusing along the (211) twin boundary of CuAl2 (θ phase), in which the moving element changes", "Diffusion of Cl in place of Al, with one Al vacancy, along grain boundaries of CuAl2 (θ phase), in which the boundary changes"], "method": "Plane-wave PAW r²SCAN, at a cutoff of 450 eV, with no spin–orbit coupling, zero-point energy, tunnelling or entropy. The periodic cell has 144 sites and one defect, 8.4 Å from its images. Its size is fixed, as are the atoms at its second boundary, 14.1 Å away. The perfect crystal's cell has 96 sites, and meshes that are about as dense. A learned potential proposed the defect's forms and the hops between them, some of several atoms at once, within about 4.5 Å of the boundary. An optimiser of ours then relaxed on r²SCAN's forces the forms that might be lowest, and the forms and saddles of the lowest routes, aiming at 0.03 eV/Å, on 5 k-points and with a Gaussian smearing of 0.25 eV. Those runs had no spin. It passed by those of the host's hops that the potential, corrected by the case's DFT results, put about 0.3 eV or more under their route's top. For some lesser hop it found only a path that stays under the route's top, and no saddle. Hops in which atoms pass from site to site in a ring round the cell, or that take an antisite about half its width from the rest of the defect, were left out. Each relaxed hop was traced from end to end, in steps that move no atom by more than about 1 Å, so a short one may have no points but its ends and its top. No frequencies were calculated. Each energy is a single point on 27 k-points, with a search for lower electronic states, extrapolated from a smearing of 0.15 eV. There the program solves a few k-points and interpolates to the rest, and the search's trials take a coarser mesh. The other methods are such single points on r²SCAN's deciding structures, on 27 k-points, scaled to their own volume of CuAl2: PBEsol (390 eV, lengths × 1.0011) and RPBE (390 eV, lengths × 1.0199). Lengths, charges and moments are r²SCAN's. A route is a chain of hops that carries Cl on without end, at least partly along the named direction, and its migration barrier is its highest point over that defect's lowest form. A guest and its vacancy or extra atom travel together, within about half the cell's width, so routes on which they part are left out. Of the host's atoms only Al was sent from site to site, so forms and routes with antisites weren't sought, though any that turned up count. They could raise or lower the barrier. Each migration barrier counts from the lowest state in its own cell, so where the boundary binds the mover it can have a higher one than the crystal and still carry more.", "known_errors": "In random cases without a gap, a second search, twice as hard and on another potential, changed the easiest direction's value by 0.03 eV on average (2% of the mean value), and by over 0.1 eV in 4 of 32, and the other direction's by 0.02 eV on average (1% of the mean value), and by over 0.1 eV in 3 of 32. In tests, mostly of metals' grain boundaries, a new search in a cell of about twice the area changed the easiest direction's value by 0.15 eV on average (8% of the mean value), and by over 0.1 eV in 7 of 12, and the other direction's by 0.13 eV on average (6% of the mean value), and by over 0.1 eV in 3 of 11. One ordered boundary or interface at 0 K isn't a real one, which is more disordered and has many routes. ", "lab_check": "Too few measurements could be compared to pass or fail our migration barriers in conducting compounds. The mean error of r²SCAN was 1.56 eV for 3 loosely measured activation energies of guests in films of TiN (205% of their size, with all of ours too high). Such measurements disagree widely, and a film may have open gaps between its grains.", "clean_boundary": {"method": "r²SCAN", "crystal": "θ phase", "disorientation_deg": 68.16, "energy_J_m2": 0.283, "excess_volume_A": -0.0, "work_of_separation_J_m2": 2.2, "roomiest_hole_radius_A": 2.11, "roomiest_hole_radius_in_the_bulk_A": 1.85, "repeat_in_coincidence_cells": 1, "found_by": "A search of 873 trials on interatomic potentials, ranked by the learned PET-MAD, varied the grains' slide, the boundary's number of atoms and its repeat, at the crystal's composition. r²SCAN relaxed the lowest candidates, and this is the lowest of those that ended soundly, or the simplest that ties with it."}, "doubts": ["At the boundary a lone Al vacancy's lowest form has antisites in r²SCAN. Those weren't sought systematically beside the guest, so the pair may be only metastable, and its values don't compare with that vacancy's."], "in_the_perfect_crystal": [{"defect": "Cl in place of Al, with one Al vacancy", "searched": {"PET-MAD": {"starts": 122, "forms": 29, "paths": 110}, "r²SCAN": {"forms": 3, "paths": 2}}, "forms": [{"form": "A", "Cl": {"neighbours_A": {"Al": [2.38, 2.38], "Cu": [2.5]}, "next_atom_beyond_those_A": 2.98, "Voronoi_volume_A3": 20.4, "from_the_nearest_Al_site_A": 1.57, "Bader_charge_e": -0.95}, "emptiest_Al_site_before_it_was_emptied": {"neighbours_A": {"Cu": [2.56, 2.56, 2.56, 2.56], "Al": [2.7, 2.85, 2.85, 3.07, 3.07, 3.07, 3.07, 3.19, 3.19, 3.19, 3.19]}, "next_atom_beyond_those_A": 4.24, "Voronoi_volume_A3": 15.6}, "nearest_atom_to_that_site_now_A": 1.58, "Cl_to_that_A": 1.58, "over_the_lowest_form_eV": {"r²SCAN": 0.0}}, {"form": "B", "Cl": {"neighbours_A": {"Al": [2.3, 2.43, 2.67], "Cu": [2.59]}, "next_atom_beyond_those_A": 3.03, "Voronoi_volume_A3": 18.9, "from_the_nearest_Al_site_A": 1.2}, "emptiest_Al_site_before_it_was_emptied": {"neighbours_A": {"Cu": [2.56, 2.56, 2.56, 2.56], "Al": [2.7, 2.85, 2.85, 3.07, 3.07, 3.07, 3.07, 3.19, 3.19, 3.19, 3.19]}, "next_atom_beyond_those_A": 4.24, "Voronoi_volume_A3": 15.6}, "nearest_atom_to_that_site_now_A": 2.57, "Cl_to_that_A": 2.75, "over_the_lowest_form_eV": {"r²SCAN": 0.82}}], "main_hops": [{"hop": 1, "between_forms": ["A", "B"], "atoms_that_move_A": [["Al", 2.72]], "Al_at_the_top": {"neighbours_A": {"Cl": [2.34], "Cu": [2.35, 2.41], "Al": [2.61, 2.61]}, "next_atom_beyond_those_A": 2.98, "Voronoi_volume_A3": 17.4}, "top_over_its_two_ends_eV": {"r²SCAN": [1.22, 0.4]}, "top_over_the_lowest_form_eV": {"r²SCAN": 1.22}}], "lowest_route_in_any_direction": {"hops_in_a_repeat": 8, "repeat_A": 4.8, "highest_hop": 1, "migration_barrier_eV": {"r²SCAN": 1.22, "PBEsol": 1.16, "RPBE": 1.1}}}], "at_the_boundary": [{"defect": "Cl in place of Al, with one Al vacancy", "searched": {"PET-MAD": {"starts": 700, "forms": 283, "paths": 478}, "r²SCAN": {"forms": 20, "paths": 7, "further_tops_looked_at": 5}}, "forms": [{"form": "A", "Cl": {"height_A": 0.64, "neighbours_A": {"Al": [2.24, 2.48]}, "next_atom_beyond_those_A": 3.18, "Voronoi_volume_A3": 21.2, "from_the_nearest_Al_site_A": 1.19, "Bader_charge_e": -0.99}, "emptiest_Al_site_before_it_was_emptied": {"height_A": 0.72, "neighbours_A": {"Cu": [2.45, 2.52, 2.67, 2.71], "Al": [2.63, 2.74, 2.75, 2.83, 3.05, 3.06, 3.08, 3.2, 3.22]}, "next_atom_beyond_those_A": 3.81, "Voronoi_volume_A3": 15.4}, "nearest_atom_to_that_site_now_A": 1.86, "Cl_to_that_A": 1.86, "over_the_lowest_form_eV": {"r²SCAN": 0.0}}, {"form": "B", "Cl": {"height_A": 0.12, "neighbours_A": {"Al": [2.31, 2.44]}, "next_atom_beyond_those_A": 2.88, "Voronoi_volume_A3": 21.0, "from_the_nearest_Al_site_A": 1.46}, "emptiest_Al_site_before_it_was_emptied": {"height_A": 0.72, "neighbours_A": {"Cu": [2.45, 2.52, 2.67, 2.71], "Al": [2.63, 2.74, 2.75, 2.83, 3.05, 3.06, 3.08, 3.2, 3.22]}, "next_atom_beyond_those_A": 3.81, "Voronoi_volume_A3": 15.4}, "nearest_atom_to_that_site_now_A": 1.5, "Cl_to_that_A": 1.5, "over_the_lowest_form_eV": {"r²SCAN": 0.04}}, {"form": "C", "Cl": {"height_A": 0.65, "neighbours_A": {"Al": [2.28, 2.29]}, "next_atom_beyond_those_A": 2.68, "Voronoi_volume_A3": 20.3, "from_the_nearest_Al_site_A": 1.21}, "emptiest_Al_site_before_it_was_emptied": {"height_A": 1.07, "neighbours_A": {"Cu": [2.48, 2.51, 2.53, 2.63, 2.78], "Al": [2.74, 2.84, 2.9, 3.04, 3.05, 3.06, 3.08]}, "next_atom_beyond_those_A": 3.14, "Voronoi_volume_A3": 15.3}, "nearest_atom_to_that_site_now_A": 2.28, "Cl_to_that_A": 2.28, "over_the_lowest_form_eV": {"r²SCAN": 0.05}}, {"form": "D", "Cl": {"height_A": 1.14, "neighbours_A": {"Al": [2.32, 2.42, 2.73]}, "next_atom_beyond_those_A": 3.12, "Voronoi_volume_A3": 21.7, "from_the_nearest_Al_site_A": 1.64}, "emptiest_Al_site_before_it_was_emptied": {"height_A": 1.02, "neighbours_A": {"Cu": [2.46, 2.5, 2.55, 3.09], "Al": [2.7, 2.75, 2.9, 2.91, 2.98]}, "next_atom_beyond_those_A": 3.12, "Voronoi_volume_A3": 16.0}, "nearest_atom_to_that_site_now_A": 1.77, "Cl_to_that_A": 1.77, "over_the_lowest_form_eV": {"r²SCAN": 0.11}}, {"form": "E", "Cl": {"height_A": 1.18, "neighbours_A": {"Cu": [2.27], "Al": [2.49, 2.5, 2.54]}, "next_atom_beyond_those_A": 3.08, "Voronoi_volume_A3": 19.5, "from_the_nearest_Al_site_A": 1.13, "Bader_charge_e": -1.0}, "emptiest_Al_site_before_it_was_emptied": {"height_A": 1.36, "neighbours_A": {"Cu": [2.51, 2.59, 2.6], "Al": [2.75, 2.83, 2.89, 2.91, 2.94, 3.04, 3.04, 3.06]}, "next_atom_beyond_those_A": 3.24, "Voronoi_volume_A3": 16.5}, "nearest_atom_to_that_site_now_A": 2.38, "Cl_to_that_A": 2.38, "over_the_lowest_form_eV": {"r²SCAN": 0.84}}], "main_hops": [{"hop": 1, "between_forms": ["one that isn't listed", "one that isn't listed"], "atoms_that_move_A": [["Al", 2.96]], "Al_at_the_top": {"height_A": 0.08, "neighbours_A": {"Cl": [2.45], "Cu": [2.5], "Al": [2.61, 2.65, 2.83]}, "next_atom_beyond_those_A": 3.19, "Voronoi_volume_A3": 18.8}, "top_over_the_lowest_form_eV": {"r²SCAN": 1.14}}, {"hop": 2, "between_forms": ["one that isn't listed", "E"], "atoms_that_move_A": [["Cl", 3.15]], "Cl_at_the_top": {"height_A": 0.75, "neighbours_A": {"Cu": [2.35], "Al": [2.45, 2.53]}, "next_atom_beyond_those_A": 2.99, "Voronoi_volume_A3": 19.6, "Bader_charge_e": -0.93}, "top_over_the_lowest_form_eV": {"r²SCAN": 1.15}}, {"hop": 3, "between_forms": ["D", "E"], "atoms_that_move_A": [["Al", 3.0], ["Cl", 1.3]], "Cl_at_the_top": {"height_A": 1.3, "neighbours_A": {"Al": [2.33, 2.52, 2.53, 2.8]}, "next_atom_beyond_those_A": 3.13, "Voronoi_volume_A3": 19.5}, "top_over_its_two_ends_eV": {"r²SCAN": [1.08, 0.35]}, "top_over_the_lowest_form_eV": {"r²SCAN": 1.2}}], "lowest_route_along_[01-1]": {"highest_hop": 3, "migration_barrier_eV": {"r²SCAN": 1.2, "PBEsol": 1.13, "RPBE": 1.03}}, "lowest_route_along_the_normal_to_[01-1]": {"highest_hop": 3, "migration_barrier_eV": {"r²SCAN": 1.2, "PBEsol": 1.13, "RPBE": 1.03}}}], "result": {"in the perfect crystal": {"migration_barrier_eV": {"r²SCAN": 1.22, "PBEsol": 1.16, "RPBE": 1.1}}, "along [01-1]": {"migration_barrier_eV": {"r²SCAN": 1.2, "PBEsol": 1.13, "RPBE": 1.03}}, "along the normal to [01-1]": {"migration_barrier_eV": {"r²SCAN": 1.2, "PBEsol": 1.13, "RPBE": 1.03}}, "segregation_energy_eV_negative_if_bound": {"r²SCAN": -0.52, "PBEsol": -0.55, "RPBE": -0.51}, "easiest_direction_less_the_perfect_crystal_eV": {"r²SCAN": -0.02, "PBEsol": -0.03, "RPBE": -0.07}, "with_the_segregation_energy_counted": {"about": "That difference plus the segregation energy is the change in the activation energy of the flux that this defect carries, while it's dilute and in equilibrium with the perfect crystal. A strongly bound one soon fills its sites, and then gains less. Another defect may carry more.", "easiest_direction_less_the_perfect_crystal_eV": {"r²SCAN": -0.54, "PBEsol": -0.58, "RPBE": -0.58}, "agreement": "The methods agree on the sign. In r²SCAN, PBEsol and RPBE that flux has a lower activation energy along the boundary. They span 0.04 eV, or 7% of the largest."}, "log10_rates": {"about": "The common logarithm of (kT/h) exp(−E/kT), per second, with that migration barrier as E. The prefactor is assumed, and entropies and correlation are left out, so it may be off by a few powers of ten. It's for a defect that is already there.", "at_100_C": {"easiest direction": {"r²SCAN": -3.3, "PBEsol": -2.4, "RPBE": -1.0, "spread": 2.3}, "perfect crystal": {"r²SCAN": -3.6, "PBEsol": -2.8, "RPBE": -2.0, "spread": 1.6}}, "at_400_C": {"easiest direction": {"r²SCAN": 4.2, "PBEsol": 4.7, "RPBE": 5.4, "spread": 1.2}, "perfect crystal": {"r²SCAN": 4.0, "PBEsol": 4.5, "RPBE": 4.9, "spread": 0.9}}}}, "structures": {"of": "Cl in place of Al, with one Al vacancy, at the boundary, relaxed in r²SCAN", "cell_A": [[6.8402, -4.8015, 0.0], [1.689, 9.603, 0.0], [0.0, 0.0, 28.1067]], "boundary_at_z_A": 14.05, "symbols": "Cu Cu Cu Cu Cu Cu Cu Cu Al Al Al Al Al Al Al Al Al Al Al Al Al Al Al Al Cu Cu Cu Cu Cu Cu Cu Cu Cu Cu Cu Cu Cu Cu Cu Cu Cu Cu Cu Cu Cu Cu Cu Cu Cu Cu Cu Cu Cu Cu Cu Cu Cu Cu Cu Cu Cu Cu Cu Cu Al Al Al Al Al Al Al Al Al Al Al Al Al Al Al Al Al Al Al Al Al Al Al Al Al Al Al Al Al Al Al Al Al Al Al Al Al Al Al Al Al Al Al Al Al Al Al Al Al Al Al Al Al Al Al Al Al Al Al Al Al Al Al Al Al Al Al Al Al Al Al Al Al Al Al Al Al Al Cl", "lowest_form_A": [[1.46, 2.08, 0.71], [7.63, 3.55, 1.82], [1.59, 2.34, 26.37], [3.09, 0.71, 27.65], [2.31, 6.88, 0.71], [8.48, 8.35, 1.82], [2.43, 7.14, 26.37], [3.93, 5.51, 27.65], [5.3, 4.05, 1.02], [6.82, 1.18, 1.32], [2.38, 4.43, 1.5], [3.8, 1.88, 1.7], [5.43, 0.67, 26.75], [0.71, 0.08, 27.03], [3.82, 3.08, 27.09], [7.02, 2.82, 27.39], [6.14, 8.85, 1.02], [7.67, 5.98, 1.32], [3.22, 9.23, 1.5], [4.64, 6.68, 1.7], [6.27, 5.47, 26.75], [1.55, 4.88, 27.03], [4.67, 7.88, 27.09], [7.87, 7.62, 27.39], [5.32, 0.3, 3.05], [3.8, 1.77, 4.23], [2.29, 3.23, 5.4], [8.49, 4.73, 6.55], [6.13, 1.4, 7.7], [4.64, 2.88, 8.89], [3.13, 4.34, 10.03], [0.85, 1.0, 11.25], [7.06, 2.59, 12.32], [5.67, 4.11, 13.68], [7.16, 2.54, 14.76], [0.89, 1.07, 15.92], [3.23, 4.38, 17.12], [4.76, 2.96, 18.32], [6.26, 1.5, 19.48], [0.06, 0.05, 20.64], [2.41, 3.39, 21.8], [3.91, 1.94, 22.98], [5.4, 0.51, 24.18], [7.75, 3.88, 25.32], [6.17, 5.1, 3.06], [4.65, 6.58, 4.23], [3.14, 8.04, 5.39], [9.32, 9.53, 6.53], [6.99, 6.2, 7.72], [5.48, 7.65, 8.9], [4.02, 9.12, 10.1], [1.63, 5.86, 11.11], [7.82, 7.28, 12.3], [6.37, 8.88, 13.6], [7.83, 7.26, 14.76], [1.79, 5.9, 15.92], [4.08, 9.21, 17.18], [5.6, 7.77, 18.37], [7.1, 6.3, 19.5], [0.91, 4.85, 20.64], [3.24, 8.19, 21.81], [4.76, 6.74, 22.98], [6.25, 5.31, 24.18], [8.6, 8.68, 25.31], [1.46, 2.06, 3.26], [3.85, 4.24, 3.67], [6.15, 2.62, 3.71], [8.48, 4.72, 4.0], [5.29, 0.24, 5.6], [7.64, 2.4, 5.92], [2.32, 0.77, 6.07], [4.64, 2.93, 6.34], [2.29, 3.18, 7.94], [3.8, 0.54, 8.3], [6.96, 3.73, 8.33], [0.81, 1.04, 8.69], [6.15, 1.38, 10.24], [0.82, 3.45, 10.51], [3.22, 1.87, 10.77], [5.36, 4.01, 11.13], [4.79, 1.75, 13.03], [8.18, 4.86, 13.24], [3.26, 0.73, 15.12], [1.59, 3.39, 15.53], [6.19, 0.21, 15.51], [4.81, 2.87, 15.76], [7.11, 2.6, 17.33], [4.73, 0.48, 17.72], [2.41, 2.06, 17.8], [0.06, -0.05, 18.1], [3.25, 4.51, 19.67], [0.91, 2.37, 20.02], [6.24, 3.97, 20.14], [3.91, 1.84, 20.44], [6.26, 1.62, 22.03], [4.75, 4.27, 22.37], [1.57, 1.07, 22.43], [7.74, 3.75, 22.77], [2.42, 3.49, 24.33], [7.74, 1.4, 24.61], [5.37, 2.99, 24.83], [3.07, 0.79, 25.1], [2.3, 6.86, 3.26], [4.69, 9.05, 3.68], [7.0, 7.42, 3.7], [9.32, 9.52, 4.0], [6.14, 5.05, 5.61], [8.48, 7.2, 5.92], [3.15, 5.58, 6.04], [5.49, 7.72, 6.34], [3.15, 8.0, 7.94], [4.64, 5.34, 8.25], [7.81, 8.53, 8.34], [1.64, 5.87, 8.63], [6.99, 6.1, 10.26], [1.66, 8.34, 10.53], [4.02, 6.62, 10.74], [6.37, 8.83, 10.99], [4.06, 9.11, 12.65], [8.69, 9.62, 12.85], [5.57, 6.5, 13.07], [2.54, 6.83, 13.22], [4.19, 5.53, 15.16], [2.64, 8.24, 15.45], [7.03, 4.99, 15.68], [5.62, 7.71, 15.83], [7.92, 7.41, 17.34], [5.51, 5.3, 17.8], [3.24, 6.88, 17.82], [0.9, 4.75, 18.09], [4.11, 9.32, 19.72], [1.75, 7.17, 20.02], [7.09, 8.79, 20.14], [4.74, 6.63, 20.45], [7.1, 6.42, 22.04], [5.59, 9.07, 22.37], [2.42, 5.86, 22.43], [8.59, 8.56, 22.77], [3.26, 8.29, 24.33], [8.58, 6.2, 24.61], [6.21, 7.79, 24.83], [3.91, 5.58, 25.1], [2.28, 3.66, 13.42]], "top_of_the_easiest_route_A": [[1.46, 2.08, 0.71], [7.63, 3.55, 1.82], [1.59, 2.34, 26.37], [3.09, 0.71, 27.65], [2.31, 6.88, 0.71], [8.48, 8.35, 1.82], [2.43, 7.14, 26.37], [3.93, 5.51, 27.65], [5.3, 4.05, 1.02], [6.82, 1.18, 1.32], [2.38, 4.43, 1.5], [3.8, 1.88, 1.7], [5.43, 0.67, 26.75], [0.71, 0.08, 27.03], [3.82, 3.08, 27.09], [7.02, 2.82, 27.39], [6.14, 8.85, 1.02], [7.67, 5.98, 1.32], [3.22, 9.23, 1.5], [4.64, 6.68, 1.7], [6.27, 5.47, 26.75], [1.55, 4.88, 27.03], [4.67, 7.88, 27.09], [7.87, 7.62, 27.39], [5.31, 0.28, 3.05], [3.78, 1.73, 4.23], [2.26, 3.17, 5.4], [8.43, 4.63, 6.53], [6.08, 1.29, 7.72], [4.57, 2.74, 8.91], [3.08, 4.23, 10.1], [0.66, 0.84, 11.15], [6.81, 2.33, 12.37], [5.42, 4.18, 13.65], [7.15, 2.84, 14.75], [1.12, 1.26, 15.87], [3.28, 4.61, 17.18], [4.82, 3.12, 18.33], [6.33, 1.65, 19.5], [0.13, 0.16, 20.66], [2.46, 3.48, 21.82], [3.96, 2.0, 22.98], [5.43, 0.55, 24.18], [7.77, 3.9, 25.32], [6.16, 5.08, 3.05], [4.62, 6.52, 4.23], [3.09, 7.97, 5.38], [9.28, 9.44, 6.54], [6.92, 6.09, 7.69], [5.42, 7.56, 8.86], [3.9, 9.01, 10.02], [1.58, 5.71, 11.26], [7.8, 7.2, 12.37], [6.41, 8.88, 13.66], [8.15, 7.59, 14.8], [1.76, 6.1, 15.96], [4.18, 9.33, 17.23], [5.7, 7.87, 18.34], [7.2, 6.42, 19.48], [0.97, 4.96, 20.65], [3.3, 8.28, 21.82], [4.8, 6.8, 22.98], [6.27, 5.35, 24.18], [8.61, 8.7, 25.31], [1.44, 2.03, 3.25], [3.83, 4.2, 3.68], [6.13, 2.6, 3.69], [8.46, 4.69, 4.0], [5.26, 0.17, 5.59], [7.6, 2.31, 5.92], [2.25, 0.7, 6.01], [4.6, 2.85, 6.36], [2.23, 3.1, 7.94], [3.75, 0.4, 8.2], [6.89, 3.61, 8.3], [0.72, 0.94, 8.64], [6.07, 1.17, 10.27], [0.72, 3.35, 10.54], [2.94, 1.7, 10.47], [5.42, 3.93, 11.0], [3.18, 4.51, 12.69], [7.5, 4.69, 12.66], [3.52, 0.81, 15.28], [1.91, 3.63, 15.33], [6.23, 0.49, 15.5], [4.84, 3.06, 15.82], [7.16, 2.83, 17.35], [4.82, 0.62, 17.79], [2.5, 2.24, 17.78], [0.17, 0.13, 18.1], [3.31, 4.64, 19.71], [0.99, 2.48, 19.99], [6.31, 4.12, 20.13], [3.97, 1.96, 20.43], [6.3, 1.7, 22.04], [4.8, 4.34, 22.36], [1.63, 1.16, 22.43], [7.79, 3.83, 22.77], [2.44, 3.51, 24.34], [7.76, 1.42, 24.61], [5.39, 3.03, 24.83], [3.09, 0.82, 25.09], [2.28, 6.83, 3.25], [4.68, 8.99, 3.67], [6.98, 7.4, 3.69], [9.31, 9.49, 4.0], [6.09, 4.96, 5.59], [8.44, 7.12, 5.92], [3.11, 5.5, 6.05], [5.45, 7.65, 6.32], [3.07, 7.87, 7.91], [4.58, 5.22, 8.29], [7.76, 8.43, 8.34], [1.58, 5.74, 8.69], [6.9, 6.05, 10.22], [1.57, 8.11, 10.45], [3.96, 6.57, 10.7], [6.2, 8.66, 11.05], [3.16, 10.07, 13.45], [8.86, 9.41, 13.07], [5.41, 6.67, 13.01], [2.41, 7.16, 13.21], [4.04, 5.67, 15.09], [2.6, 8.4, 15.57], [7.16, 5.29, 15.44], [5.7, 7.74, 15.78], [8.07, 7.56, 17.33], [5.68, 5.43, 17.68], [3.33, 7.02, 17.86], [0.96, 4.92, 18.09], [4.18, 9.41, 19.73], [1.8, 7.29, 20.05], [7.17, 8.89, 20.15], [4.82, 6.74, 20.44], [7.15, 6.49, 22.04], [5.65, 9.13, 22.37], [2.47, 5.96, 22.44], [8.63, 8.63, 22.77], [3.29, 8.32, 24.35], [8.6, 6.22, 24.61], [6.24, 7.83, 24.84], [3.93, 5.63, 25.09], [3.36, 2.0, 12.75]]}, "run_times": ["search for forms and paths on the learned potential PET-MAD (143 atoms): 3,528 s on 16 vCPUs (Intel Xeon).", "force constants on the learned potential PET-MAD, from which DFT's optimiser starts, 17 runs (143 atoms): 45 to 160 s each on 8 vCPUs (AMD EPYC, Intel Xeon).", "r²SCAN relaxations of forms, paths and saddles in the DFT code, 9 runs (95 to 143 atoms): 151 to 637 s each on 8 vCPUs (AMD EPYC, AMD EPYC 9755).", "search for forms and paths on the learned potential PET-MAD, 14 runs (95 to 143 atoms): 3 to 474 s each on 8 vCPUs (AMD EPYC, Intel Xeon).", "r²SCAN relaxations of forms, paths and saddles in the DFT code, 16 runs (143 atoms): 9 to 77 s each on one H100.", "r²SCAN single point, with a search for lower electronic states, in the DFT code, 8 runs (143 atoms): 32 to 38 s each on one H100.", "PBEsol stresses of the perfect crystal, for its lattice, in the DFT code (6 atoms): 51 s on 16 vCPUs (AMD EPYC).", "PBEsol single point, with a search for lower electronic states, in the DFT code, 5 runs (143 to 144 atoms): 17 to 22 s each on one H100.", "RPBE stresses of the perfect crystal, for its lattice, in the DFT code (6 atoms): 49 s on 16 vCPUs (AMD EPYC).", "RPBE single point, with a search for lower electronic states, in the DFT code, 5 runs (143 to 144 atoms): 18 to 21 s each on one H100.", "r²SCAN single point, with a search for lower electronic states, in the DFT code (144 atoms): 30 s on one H200.", "r²SCAN single point, with a search for lower electronic states, in the DFT code, 4 runs (95 to 96 atoms): 247 to 498 s each on 8 vCPUs (AMD EPYC, AMD EPYC 9755).", "PBEsol single point, with a search for lower electronic states, in the DFT code, 3 runs (95 to 96 atoms): 148 to 193 s each on 8 vCPUs (AMD EPYC, AMD EPYC 9755).", "RPBE single point, with a search for lower electronic states, in the DFT code, 3 runs (95 to 96 atoms): 126 to 198 s each on 8 vCPUs (AMD EPYC, AMD EPYC 9755)."]}